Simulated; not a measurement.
{"series": "Wet etching by HF with HCl, with 3 further water molecules: MH–H with two M′H₃ groups", "what_changes": "the elements M and M′", "about": "These values are gathered from the members' own records, and the series may have further members that aren't given here. A pair of members is compared in the methods that have both. The methods disagree on it if two put it in opposite orders, each by more than any stated margin, and it's otherwise too close to tell if one is within that margin. Signs are counted likewise. A percentage is null where the mean size is within the margin. Agreement between methods doesn't show that they're right.", "quantities": [{"quantity": "the free-energy barrier at 25 °C, in kJ/mol, as the largest rise from the separate reactants, their complex or an intermediate", "methods_and_checks": ["Each cluster is a free molecule, whose name gives the bond that breaks after a dash, or as atoms 1 and 2 of its SMILES, and one step's rate isn't a film's etch rate. The functionals' values are def2-TZVPD single points by PySCF 2.15.1, in SMD water unless another continuum is named, on B3LYP-D4's structures, which a learned potential proposed, and with B3LYP-D4's vibrations. Any CCSD(T) is Psi4 1.11's DLPNO, with MP2's correction to the basis limit and ωB97M-V's solvation. The separate reactants are the cluster alone, and the etchant with its waters, each at 1 mol/L but for water, which is pure. Every method's barrier is along the path whose top is the lowest found by ωB97M-V, though it may start from a minimum beside that path, and every method's highest free energy is on that same path, which needn't be the lowest by the other methods. These calculations missed their check against measurements. ωB97M-V's barriers are 13 kJ/mol (17%) off on average for molecules in water, and order 49 of 53 clearly different pairs rightly, but its differences are about as far off as the measured ones are large. Against films' etch rates it's 27 kJ/mol (30%) off for Si, Ge and their compounds, and 44 (54%) too low for metals' oxides. It orders only 24 of 35 clear pairs of films rightly, and wrongly makes nitride faster than silica in dilute HF, and Ge slower than Si in H₂O₂.", "The etchant's parts start together, and the cost of bringing them together from a dilute bath is left out."], "members": [{"member": "SiH(SiH₃)₂–H", "note": "Direct. Its zero leaves out the coming together of Cl⁻, H₃O⁺ and HF from a dilute bath, whose free energy is +45 kJ/mol by ωB97M-V at 1 mol/L, from three waters round each.", "ωB97M-V": 95.9, "PBE0-D3(BJ)": 93.5, "r²SCAN-D4": 86.2, "LC-ωPBE-D3(BJ)": 98.5, "CCSD(T)": 106.3, "ωB97M-V in C-PCM": 104.6}, {"member": "GeH(GeH₃)₂–H", "note": "Direct. Its zero leaves out the coming together of Cl⁻, H₃O⁺ and HF from a dilute bath, whose free energy is +45 kJ/mol by ωB97M-V at 1 mol/L, from three waters round each.", "ωB97M-V": 120.6, "PBE0-D3(BJ)": 118.0, "r²SCAN-D4": 108.5, "LC-ωPBE-D3(BJ)": 126.5, "ωB97M-V in C-PCM": 131.1}], "agreement": {"margin": 4.0, "all methods": {"on_each_member's_sign": {"agree": 2, "disagree": 0}, "on_each_pair's_order": {"agree": 1, "disagree": 0}}, "PBE0-D3(BJ) against ωB97M-V": {"on_each_member's_sign": {"agree": 2, "disagree": 0}, "on_each_pair's_order": {"agree": 1, "disagree": 0}, "mean_difference": -2.5, "mean_absolute_difference_as_percent_of_the_mean_size": 2.3, "mean_absolute_difference_in_changes_between_members_as_percent_of_their_mean_size": 0.8}, "r²SCAN-D4 against ωB97M-V": {"on_each_member's_sign": {"agree": 2, "disagree": 0}, "on_each_pair's_order": {"agree": 1, "disagree": 0}, "mean_difference": -10.9, "mean_absolute_difference_as_percent_of_the_mean_size": 10.1, "mean_absolute_difference_in_changes_between_members_as_percent_of_their_mean_size": 9.7}, "LC-ωPBE-D3(BJ) against ωB97M-V": {"on_each_member's_sign": {"agree": 2, "disagree": 0}, "on_each_pair's_order": {"agree": 1, "disagree": 0}, "mean_difference": 4.25, "mean_absolute_difference_as_percent_of_the_mean_size": 3.9, "mean_absolute_difference_in_changes_between_members_as_percent_of_their_mean_size": 13.4}, "ωB97M-V in C-PCM against ωB97M-V": {"on_each_member's_sign": {"agree": 2, "disagree": 0}, "on_each_pair's_order": {"agree": 1, "disagree": 0}, "mean_difference": 9.6, "mean_absolute_difference_as_percent_of_the_mean_size": 8.9, "mean_absolute_difference_in_changes_between_members_as_percent_of_their_mean_size": 7.3}}}, {"quantity": "the path's highest free energy above the separate reactants at 25 °C, in kJ/mol", "methods_and_checks": ["Each cluster is a free molecule, whose name gives the bond that breaks after a dash, or as atoms 1 and 2 of its SMILES, and one step's rate isn't a film's etch rate. The functionals' values are def2-TZVPD single points by PySCF 2.15.1, in SMD water unless another continuum is named, on B3LYP-D4's structures, which a learned potential proposed, and with B3LYP-D4's vibrations. Any CCSD(T) is Psi4 1.11's DLPNO, with MP2's correction to the basis limit and ωB97M-V's solvation. The separate reactants are the cluster alone, and the etchant with its waters, each at 1 mol/L but for water, which is pure. Every method's barrier is along the path whose top is the lowest found by ωB97M-V, though it may start from a minimum beside that path, and every method's highest free energy is on that same path, which needn't be the lowest by the other methods. These calculations missed their check against measurements. ωB97M-V's barriers are 13 kJ/mol (17%) off on average for molecules in water, and order 49 of 53 clearly different pairs rightly, but its differences are about as far off as the measured ones are large. Against films' etch rates it's 27 kJ/mol (30%) off for Si, Ge and their compounds, and 44 (54%) too low for metals' oxides. It orders only 24 of 35 clear pairs of films rightly, and wrongly makes nitride faster than silica in dilute HF, and Ge slower than Si in H₂O₂.", "The etchant's parts start together, and the cost of bringing them together from a dilute bath is left out."], "members": [{"member": "SiH(SiH₃)₂–H", "ωB97M-V": 95.9, "PBE0-D3(BJ)": 93.5, "r²SCAN-D4": 86.2, "LC-ωPBE-D3(BJ)": 98.5, "CCSD(T)": 106.3, "ωB97M-V in C-PCM": 104.6}, {"member": "GeH(GeH₃)₂–H", "ωB97M-V": 120.6, "PBE0-D3(BJ)": 118.0, "r²SCAN-D4": 108.5, "LC-ωPBE-D3(BJ)": 126.5, "ωB97M-V in C-PCM": 131.1}], "agreement": {"margin": 4.0, "all methods": {"on_each_member's_sign": {"agree": 2, "disagree": 0}, "on_each_pair's_order": {"agree": 1, "disagree": 0}}, "PBE0-D3(BJ) against ωB97M-V": {"on_each_member's_sign": {"agree": 2, "disagree": 0}, "on_each_pair's_order": {"agree": 1, "disagree": 0}, "mean_difference": -2.5, "mean_absolute_difference_as_percent_of_the_mean_size": 2.3, "mean_absolute_difference_in_changes_between_members_as_percent_of_their_mean_size": 0.8}, "r²SCAN-D4 against ωB97M-V": {"on_each_member's_sign": {"agree": 2, "disagree": 0}, "on_each_pair's_order": {"agree": 1, "disagree": 0}, "mean_difference": -10.9, "mean_absolute_difference_as_percent_of_the_mean_size": 10.1, "mean_absolute_difference_in_changes_between_members_as_percent_of_their_mean_size": 9.7}, "LC-ωPBE-D3(BJ) against ωB97M-V": {"on_each_member's_sign": {"agree": 2, "disagree": 0}, "on_each_pair's_order": {"agree": 1, "disagree": 0}, "mean_difference": 4.25, "mean_absolute_difference_as_percent_of_the_mean_size": 3.9, "mean_absolute_difference_in_changes_between_members_as_percent_of_their_mean_size": 13.4}, "ωB97M-V in C-PCM against ωB97M-V": {"on_each_member's_sign": {"agree": 2, "disagree": 0}, "on_each_pair's_order": {"agree": 1, "disagree": 0}, "mean_difference": 9.6, "mean_absolute_difference_as_percent_of_the_mean_size": 8.9, "mean_absolute_difference_in_changes_between_members_as_percent_of_their_mean_size": 7.3}}}]}